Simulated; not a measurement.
{"title": "Ordered monolayers of R–COOH (R = 11-hydroxyundecyl) on bare Co(0001)", "method": "Plane-wave PAW DFT in VASP 6.6.1, at 0 K with no vibrations. rev-vdW-DF2 relaxed the structures, and r²SCAN+rVV10, optB88-vdW and BEEF-vdW are single points on those. The three vdW-DFs use VASP's recommended PAW datasets at 500 eV, and r²SCAN+rVV10 harder ones at 600 eV. The single points have real-space projectors, a dipole correction and on a metal a finer mesh of k-points than the relaxations. Smearing is Gaussian, of 0.15 eV on a metal and otherwise 0.03, and energies are extrapolated to none. At each density, rigid molecules with extended chains were packed from random starts, the learned potential PET-MAD-S with D3 relaxed and varied the best of those, and DFT relaxed the lowest few. The free molecule is the lowest of up to four conformers, with its chain extended. The face is a ferromagnet, with collinear spins.", "known_errors": "This kind of calculation missed our marks against measured monolayers, each of which was compared at its measured density, or else at the one with the lowest energy per molecule. For 33 layers the change of work function was off by 0.5 to 0.6 eV (69 to 87%, by the functional), mostly too negative, which is about as poor as guessing one value. Only 8 of those were measured from a clean face, and there rev-vdW-DF2 was off by 0.4 eV (56%). The tilts of 22 were off by 23° (109%), mostly too large. The thicknesses of 13 were off by 18%, and the densities of 18 by 19%, both mostly too small. The energies are unchecked. A second, harder search of 55 random layers found a packing over 0.1 eV lower for 3 of them, by up to 0.3 eV (16%). It moved their changes of work function, which depend strongly on the packing, by about 0.14 eV (12%) on average, and by up to 1.6 eV. Finer k-points moved 16 layers' energies by at most 0.02 eV (0.3% on average). The layer is a perfect crystal with at most three molecules in its cell, on a flat face. So small a cell can space the heads unevenly, which overstates a layer's crowding. A real layer has disordered chains, domains and pinholes, and may rebuild the face, as thiolates do on Cu, Ag and Au by binding adatoms. The search started from the stated form of the head, with acidic protons free to move, so another form may be lower. No barrier to forming the layer, or to its falling apart, was calculated. The energies leave out the entropy that a gas loses on binding, and any solvent, so they don't by themselves say which density forms. ", "face": {"name": "bare Co(0001)", "made": "The slab was cut from the bulk crystal, with 4 atomic layers. The lowest 2 are held at the bulk's places. It keeps the lattice constants of r²SCAN+rVV10, and was relaxed again in each layer's own cell."}, "molecule": {"formula": "C₁₂H₂₄O₃", "smiles": "OC(=O)CCCCCCCCCCCO", "R": "11-hydroxyundecyl"}, "equation": "R–COOH → RCOO* + ½ H₂", "notation": "* marks what is on the face, and a negative energy is downhill from the clean face and the gas. A tilt is from the face's normal, and the thickness runs from the clean face's highest atom to each molecule's highest, both other than H, and is averaged over the cell's molecules. The change of work function is that of the vacuum level over the face, against that under the slab. The change of moment is the whole cell's spin less the clean slab's, and is uncertain by about 0.2 μB, a third of a thiolate's.", "layers": [{"molecules_per_nm²": 5.44, "area_per_molecule_Å²": 18.4, "molecules_in_the_cell": 2, "k_points": "5×10, and 4×7 in r²SCAN+rVV10", "energy_of_the_equation_per_molecule_eV": {"rev-vdW-DF2": -2.07, "r²SCAN+rVV10": -2.19, "optB88-vdW": -2.55, "BEEF-vdW": -1.36}, "energy_per_area_in_rev-vdW-DF2_eV_per_nm²": -11.2, "change_of_work_function_eV": {"rev-vdW-DF2": -1.13, "r²SCAN+rVV10": -1.17, "optB88-vdW": -1.07, "BEEF-vdW": -0.92}, "change_of_moment_per_molecule_μB": {"rev-vdW-DF2": 0.0, "r²SCAN+rVV10": 0.2, "optB88-vdW": -0.1, "BEEF-vdW": 0.0}, "work_function_of_the_clean_slab_eV": {"rev-vdW-DF2": 5.23, "r²SCAN+rVV10": 5.12, "optB88-vdW": 5.24, "BEEF-vdW": 5.14}, "tilt_of_each_tail_degrees": [17, 19], "thickness_Å": 16.5, "gauche_bonds_within_the_cell's_tails": 0, "each_molecule's_bonds_to_the_face_Å": ["O–Co 2.05, O–Co 2.07, O–Co 2.15", "O–Co 1.96, O–Co 1.96"], "packings_relaxed_with_the_potential": 80, "DFT's_other_packings_above_it_eV_per_molecule": [0.13, 0.2]}, {"molecules_per_nm²": 4.76, "area_per_molecule_Å²": 21.0, "molecules_in_the_cell": 1, "k_points": "8×10, and 6×7 in r²SCAN+rVV10", "energy_of_the_equation_per_molecule_eV": {"rev-vdW-DF2": -1.98, "r²SCAN+rVV10": -2.05, "optB88-vdW": -2.48, "BEEF-vdW": -1.53}, "energy_per_area_in_rev-vdW-DF2_eV_per_nm²": -9.4, "change_of_work_function_eV": {"rev-vdW-DF2": -2.22, "r²SCAN+rVV10": -2.25, "optB88-vdW": -2.15, "BEEF-vdW": -1.98}, "change_of_moment_per_molecule_μB": {"rev-vdW-DF2": 0.0, "r²SCAN+rVV10": 0.2, "optB88-vdW": -0.1, "BEEF-vdW": 0.0}, "work_function_of_the_clean_slab_eV": {"rev-vdW-DF2": 5.23, "r²SCAN+rVV10": 5.12, "optB88-vdW": 5.24, "BEEF-vdW": 5.14}, "tilt_of_each_tail_degrees": [34], "thickness_Å": 15.1, "gauche_bonds_within_the_cell's_tails": 0, "each_molecule's_bonds_to_the_face_Å": ["O–Co 1.96, O–Co 1.99"], "packings_relaxed_with_the_potential": 74, "DFT's_other_packings_above_it_eV_per_molecule": [0.06, 0.08]}, {"molecules_per_nm²": 3.81, "area_per_molecule_Å²": 26.3, "molecules_in_the_cell": 1, "k_points": "7×10, and 5×7 in r²SCAN+rVV10", "energy_of_the_equation_per_molecule_eV": {"rev-vdW-DF2": -1.92, "r²SCAN+rVV10": -1.99, "optB88-vdW": -2.39, "BEEF-vdW": -1.5}, "energy_per_area_in_rev-vdW-DF2_eV_per_nm²": -7.3, "change_of_work_function_eV": {"rev-vdW-DF2": -2.43, "r²SCAN+rVV10": -2.51, "optB88-vdW": -2.38, "BEEF-vdW": -2.25}, "change_of_moment_per_molecule_μB": {"rev-vdW-DF2": -0.1, "r²SCAN+rVV10": 0.4, "optB88-vdW": -0.1, "BEEF-vdW": 0.0}, "work_function_of_the_clean_slab_eV": {"rev-vdW-DF2": 5.22, "r²SCAN+rVV10": 5.12, "optB88-vdW": 5.23, "BEEF-vdW": 5.14}, "tilt_of_each_tail_degrees": [47], "thickness_Å": 12.7, "gauche_bonds_within_the_cell's_tails": 0, "each_molecule's_bonds_to_the_face_Å": ["O–Co 1.97, O–Co 1.97"], "packings_relaxed_with_the_potential": 74, "DFT's_other_packings_above_it_eV_per_molecule": [0.02, 0.02]}], "between_the_densities": {"molecules_per_nm²_with_the_lowest_energy_per_molecule": {"rev-vdW-DF2": 5.44, "r²SCAN+rVV10": 5.44, "optB88-vdW": 5.44, "BEEF-vdW": 4.76}, "one_density_is_within_0.05_eV_of_the_lowest_in_every_method": false, "energy_of_each_added_molecule_eV": {"from 3.81 to 4.76 per nm²": {"rev-vdW-DF2": -2.2, "r²SCAN+rVV10": -2.3, "optB88-vdW": -2.9, "BEEF-vdW": -1.6}, "from 4.76 to 5.44 per nm²": {"rev-vdW-DF2": -2.7, "r²SCAN+rVV10": -3.1, "optB88-vdW": -3.0, "BEEF-vdW": -0.1}}, "note": "An added molecule's energy is a small difference between two layers, which magnifies their errors several times."}, "structure_of_one_layer": {"molecules_per_nm²": 4.76, "cell_Å": [[-4.927, 0.0, 0.0], [0.0, -4.267, 0.0], [0.0, 0.0, 42.0]], "atoms_Å": ["Co -3.69 -0.71 1.00 held", "Co -2.46 -1.42 3.00 held", "Co -3.71 -0.69 5.06", "Co -2.46 -1.43 6.91", "Co -1.23 -0.71 1.00 held", "Co 0.00 -1.42 3.00 held", "Co -1.22 -0.72 5.02", "Co -0.03 -1.42 7.04", "Co -2.46 -2.84 1.00 held", "Co -1.23 -3.56 3.00 held", "Co -2.47 -2.85 5.02", "Co -1.23 -3.55 6.91", "Co 0.00 -2.84 1.00 held", "Co -3.69 -3.56 3.00 held", "Co 0.02 -2.83 5.05", "Co -3.66 -3.56 7.06", "O -5.04 -1.22 8.99", "C -4.25 -0.42 9.60", "O -3.52 0.45 9.02", "C -4.13 -0.57 11.10", "C -5.42 -0.98 11.81", "C -5.19 -1.39 13.27", "C -6.48 -1.80 13.98", "C -6.26 -2.30 15.41", "C -7.55 -2.71 16.11", "C -7.35 -3.26 17.52", "C -8.66 -3.65 18.21", "C -8.47 -4.25 19.60", "C -9.79 -4.62 20.26", "C -9.62 -5.29 21.61", "O -10.93 -5.64 22.11", "H -3.36 -1.36 11.25", "H -3.71 0.36 11.52", "H -5.87 -1.83 11.25", "H -6.14 -0.15 11.75", "H -4.71 -0.55 13.82", "H -4.47 -2.23 13.30", "H -6.98 -2.59 13.39", "H -7.18 -0.94 14.00", "H -5.75 -1.52 16.00", "H -5.57 -3.17 15.39", "H -8.08 -3.46 15.49", "H -8.23 -1.83 16.15", "H -6.81 -2.52 18.13", "H -6.69 -4.15 17.47", "H -9.20 -4.37 17.57", "H -9.31 -2.76 18.27", "H -7.82 -5.14 19.53", "H -7.91 -3.53 20.24", "H -10.35 -5.31 19.61", "H -10.43 -3.72 20.39", "H -8.98 -6.19 21.51", "H -9.10 -4.61 22.32", "H -10.82 -6.28 22.84"]}, "run_times": ["rev-vdW-DF2 relaxation of a molecule in VASP, with the learned potential PET-MAD-S choosing the steps, 3 runs (39 atoms): 444 to 536 s each on 32 vCPUs (AMD EPYC).", "single points of a molecule in VASP, in rev-vdW-DF2, optB88-vdW, BEEF-vdW (39 atoms): 585 s on 32 vCPUs (AMD EPYC).", "single points of a molecule in VASP, in r²SCAN+rVV10 (39 atoms): 527 s on 32 vCPUs (AMD EPYC).", "rev-vdW-DF2 relaxation of a molecule in VASP, with the learned potential PET-MAD-S choosing the steps (2 atoms): 160 s on 8 vCPUs (AMD EPYC).", "single points of a molecule in VASP, in rev-vdW-DF2, optB88-vdW, BEEF-vdW (2 atoms): 206 s on 8 vCPUs (AMD EPYC).", "single points of a molecule in VASP, in r²SCAN+rVV10 (2 atoms): 183 s on 8 vCPUs (AMD EPYC).", "search over packings with the learned potential PET-MAD-S and D3 (104 atoms): 671 s on 32 vCPUs (AMD EPYC).", "rev-vdW-DF2 relaxation in VASP, with the learned potential PET-MAD-S choosing the steps, 9 runs (54 to 104 atoms): 2,899 to 20,070 s each on 32 vCPUs (AMD EPYC, Intel Xeon).", "rev-vdW-DF2 relaxation in VASP, with the learned potential PET-MAD-S choosing the steps, 7 runs (16 to 28 atoms): 1,830 to 7,945 s each on 16 vCPUs (AMD EPYC, Intel Xeon).", "single points in VASP, in rev-vdW-DF2, optB88-vdW, BEEF-vdW, with spin, 8 runs (16 to 104 atoms): 2,452 to 10,587 s each on 32 vCPUs (AMD EPYC, Intel Xeon).", "single points in VASP, in r²SCAN+rVV10, with spin, 6 runs (16 to 104 atoms): 4,333 to 23,130 s each on 32 vCPUs (AMD EPYC, Intel Xeon).", "search over packings with the learned potential PET-MAD-S and D3, 2 runs (54 to 58 atoms): 195 to 615 s each on 16 vCPUs (AMD EPYC, Intel Xeon)."]}